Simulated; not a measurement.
{"series": "Paramagnetic pairs with a vacancy of Si in silicon, at the charge -2", "what_changes": "its partner (a small v is a vacancy)", "about": "These values are gathered from the members' own records, and the series may have further members that aren't given here. A pair of members is compared in the methods that have both. The methods disagree on it if two put it in opposite orders, each by more than any stated margin, and it's otherwise too close to tell if one is within that margin. Signs are counted likewise. A percentage is null where the mean size is within the margin. Agreement between methods doesn't show that they're right.", "quantities": [{"quantity": "the principal hyperfine coupling of ²⁹Si, for the shell and along the axis where it's largest in HSE06, in MHz", "methods_and_checks": ["These are calculated by DFT in VASP, in HSE06, a dielectric-dependent PBE0, r²SCAN and PBEsol, all at HSE06's static structure, with no spin–orbit coupling. Even in the hybrids, a small isotropic part can be off by tens of per cent or more for that reason, as each record's tests on radicals show. Each cell has one k-point. For the same spin density a coupling goes as 1/S. Against measured couplings, HSE06's median error in size was 7% for nuclei other than transition-metal guests' own, which passed our check, and 39% for those, which missed it: d³ and d⁵ ions were too small, and the d⁷ and d⁸ ions of Co, Ni and Cu too large."], "members": [{"member": "Al_Si, S = 1/2", "note": "In PBEsol this coupling differs between the one k-point and a mesh by 17% of the larger.", "HSE06": -187.0, "DD-PBE0": -162.0, "r²SCAN": -184.0, "PBEsol": -139.0}, {"member": "In_Si, S = 1/2", "note": "In PBEsol this coupling differs between the one k-point and a mesh by 16% of the larger.", "HSE06": -206.0, "DD-PBE0": -180.0, "r²SCAN": -201.0, "PBEsol": -149.0}, {"member": "Sb_Si, S = 1/2", "note": "its one k-point may be rough; its spin is spread widely. In PBEsol this coupling differs between the one k-point and a mesh by 37% of the larger.", "HSE06": -62.3, "DD-PBE0": -51.0, "r²SCAN": -55.3, "PBEsol": -36.1}, {"member": "Zn_Si, S = 1", "HSE06": -274.0, "DD-PBE0": -247.0, "r²SCAN": -274.0, "PBEsol": -210.0}], "agreement": {"margin": 1.0, "all methods": {"on_each_member's_sign": {"agree": 4, "disagree": 0}, "on_each_pair's_order": {"agree": 6, "disagree": 0}}, "DD-PBE0 against HSE06": {"on_each_member's_sign": {"agree": 4, "disagree": 0}, "on_each_pair's_order": {"agree": 6, "disagree": 0}, "mean_difference": 22.3, "mean_absolute_difference_as_percent_of_the_mean_size": 12.2, "mean_absolute_difference_in_changes_between_members_as_percent_of_their_mean_size": 7.4}, "r²SCAN against HSE06": {"on_each_member's_sign": {"agree": 4, "disagree": 0}, "on_each_pair's_order": {"agree": 6, "disagree": 0}, "mean_difference": 3.75, "mean_absolute_difference_as_percent_of_the_mean_size": 2.1, "mean_absolute_difference_in_changes_between_members_as_percent_of_their_mean_size": 3.5}, "PBEsol against HSE06": {"on_each_member's_sign": {"agree": 4, "disagree": 0}, "on_each_pair's_order": {"agree": 6, "disagree": 0}, "mean_difference": 48.8, "mean_absolute_difference_as_percent_of_the_mean_size": 26.8, "mean_absolute_difference_in_changes_between_members_as_percent_of_their_mean_size": 18.7}}}]}